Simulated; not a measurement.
{"series": "Adsorption of H2S and the thiols, RSH, on amorphous HfO₂ with 6.7 OH per nm², beyond DFT", "what_changes": "the group R", "about": "These values are gathered from the members' own records, and the series may have further members that aren't given here. A pair of members is compared in the methods that have both. The methods disagree on it if two put it in opposite orders, each by more than any stated margin, and it's otherwise too close to tell if one is within that margin. Signs are counted likewise. A percentage is null where the mean size is within the margin. Agreement between methods doesn't show that they're right.", "quantities": [{"quantity": "adsorption energy, in eV", "methods_and_checks": ["Plane-wave PAW DFT, with one adsorbate in a periodic slab's cell. A learned potential proposed the poses, r²SCAN+rVV10 relaxed the best, and the other functionals took its lowest structure, which they relaxed again on metals and left as it was elsewhere, so another form may be lower in them. Each value is for the lowest structure found in which the adsorbate stays whole, counted from the clean slab and the free adsorbate, and is negative for binding. A member that reacted in every start, or in effect in its lowest structure, is missing. Reactions weren't searched for and no barrier was calculated, so a member with no remark on a lower product may be only metastable too. Members can also differ in their cell, as each one's coverage shows, and unlike surfaces in their slab's thickness and in how fully they're ended. The methods beyond DFT are single points on r²SCAN+rVV10's structures. The RPA takes the whole slab and PBEsol's orbitals, and rSE adds renormalised single excitations. A CCSD(T)-corrected value is RPA+rSE's on the slab, or failing that r²SCAN+rVV10's, plus CCSD(T)'s difference from it on a capped cluster."], "members": [{"member": "H2S", "note": "0.8 per nm²; S bonded to the surface's Hf at 3.04 Å, reaching below the outermost atoms; in r²SCAN+rVV10 its class is unchecked against measurements; in RPA+rSE its class is unchecked against measurements", "RPA+rSE": -0.65, "RPA": -0.49, "r²SCAN+rVV10": -0.63, "rev-vdW-DF2": -0.55, "RPBE-D3": -0.56, "HSE06-D3": -0.7, "ωB97M-V": -0.65}, {"member": "EtSH", "note": "0.8 per nm²; S bonded to the surface's Hf at 2.97 Å, reaching below the outermost atoms; in r²SCAN+rVV10 its class is unchecked against measurements; in RPA+rSE its class is unchecked against measurements", "RPA+rSE": -0.98, "RPA": -0.74, "r²SCAN+rVV10": -0.96, "rev-vdW-DF2": -0.81, "RPBE-D3": -0.87, "HSE06-D3": -1.07, "ωB97M-V": -1.01}], "agreement": {"margin": 0.05, "all methods": {"on_each_member's_sign": {"agree": 2, "disagree": 0}, "on_each_pair's_order": {"agree": 1, "disagree": 0}}, "RPA against RPA+rSE": {"on_each_member's_sign": {"agree": 2, "disagree": 0}, "on_each_pair's_order": {"agree": 1, "disagree": 0}, "mean_difference": 0.2, "mean_absolute_difference_as_percent_of_the_mean_size": 24.5, "mean_absolute_difference_in_changes_between_members_as_percent_of_their_mean_size": 24.2}, "r²SCAN+rVV10 against RPA+rSE": {"on_each_member's_sign": {"agree": 2, "disagree": 0}, "on_each_pair's_order": {"agree": 1, "disagree": 0}, "mean_difference": 0.02, "mean_absolute_difference_as_percent_of_the_mean_size": 2.5, "mean_absolute_difference_in_changes_between_members_as_percent_of_their_mean_size": 0.0}, "rev-vdW-DF2 against RPA+rSE": {"on_each_member's_sign": {"agree": 2, "disagree": 0}, "on_each_pair's_order": {"agree": 1, "disagree": 0}, "mean_difference": 0.135, "mean_absolute_difference_as_percent_of_the_mean_size": 16.6, "mean_absolute_difference_in_changes_between_members_as_percent_of_their_mean_size": 21.2}, "RPBE-D3 against RPA+rSE": {"on_each_member's_sign": {"agree": 2, "disagree": 0}, "on_each_pair's_order": {"agree": 1, "disagree": 0}, "mean_difference": 0.1, "mean_absolute_difference_as_percent_of_the_mean_size": 12.3, "mean_absolute_difference_in_changes_between_members_as_percent_of_their_mean_size": 6.1}, "HSE06-D3 against RPA+rSE": {"on_each_member's_sign": {"agree": 2, "disagree": 0}, "on_each_pair's_order": {"agree": 1, "disagree": 0}, "mean_difference": -0.07, "mean_absolute_difference_as_percent_of_the_mean_size": 8.6, "mean_absolute_difference_in_changes_between_members_as_percent_of_their_mean_size": 12.1}, "ωB97M-V against RPA+rSE": {"on_each_member's_sign": {"agree": 2, "disagree": 0}, "on_each_pair's_order": {"agree": 1, "disagree": 0}, "mean_difference": -0.015, "mean_absolute_difference_as_percent_of_the_mean_size": 1.8, "mean_absolute_difference_in_changes_between_members_as_percent_of_their_mean_size": 9.1}}}]}